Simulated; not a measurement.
{"formula": "CoSbTe3", "space_group": "Pnma", "property": "Bader charges", "method": {"name": "r²SCAN+rVV10, with Bader's analysis of the density", "program": "our DFT code", "known_error": "In our tests on over 100 crystals, our DFT code's and VASP's mean charges of an element differed by 0.01 e in the median, and by about 0.3 e at most, in perchlorates, where our DFT code's match a calculation with all the electrons."}, "notes": ["Sites are numbered by element in the order of the structure's list, and are given only where an element's atoms differ by 0.05 e or more.", "A Bader charge is not an oxidation state: in a salt it's usually smaller, and in an alloy it also counts how the atoms share the space.", "Our own script averages the atoms' charges, and gives any maximum of the density on a bond between two like atoms of a non-metal or metalloid to those atoms.", "Electrons between the atoms, as in an electride, count as an atom's unless the density has a maximum there.", "The values leave out spin–orbit coupling."], "caution": "The crystal's structure or ground state is in some doubt; see the notes after the results.", "values": {"mean_charges_e": {"Co": 0.21, "Sb": 0.5, "Te": -0.24}, "charges_of_unlike_sites_e": {"Te1": -0.29, "Te2": -0.25, "Te3": -0.17}, "mean_basin_volumes_Å3": {"Co": 12.4, "Sb": 26.6, "Te": 30.7}}, "structure": {"cell": {"a": 9.51, "b": 3.958, "c": 13.944}, "sites": [["Co", "4c", 0.1623, 0.25, 0.0448], ["Sb", "4c", 0.0084, 0.25, 0.6633], ["Te", "4c", 0.1808, 0.25, 0.4869], ["Te", "4c", 0.2842, 0.25, 0.2088], ["Te", "4c", 0.4956, 0.25, 0.5978]], "relaxed_in": "r²SCAN+rVV10", "starting_structure": "a guess, made by putting other elements into a known structure and scaling its cell"}, "ground_state": {"method": "r²SCAN+rVV10", "program": "our DFT code", "energy_above_hull_meV_per_atom": 67, "magnetic_order": "none"}, "notes_on_the_results": {"notes": ["The remaining notes are on the crystal's structure and ground state.", "The ground state's bands, in r²SCAN+rVV10, touch or overlap only slightly, and that functional can close a real gap.", "Spin–orbit coupling takes the ground state's density of states at the Fermi level from 0.03 to 0.07 per eV per atom."]}, "run_times": {"this_property": ["Our DFT code, r²SCAN+rVV10 single point with Bader charges (20 atoms, 180 k-points): 42 s on 16 vCPUs (AMD EPYC)."]}}